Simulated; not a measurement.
{"series": "Adsorption of the hydrides of C, N, O and F on hydroxylated tetragonal SrTiO₃(001), SrO-ended, with 3.3 OH that bridge two Sr and 3.3 lattice OH per nm²", "what_changes": "the element", "about": "These values are gathered from the members' own records, and the series may have further members that aren't given here. A pair of members is compared in the methods that have both. The methods disagree on it if two put it in opposite orders, each by more than any stated margin, and it's otherwise too close to tell if one is within that margin. Signs are counted likewise. A percentage is null where the mean size is within the margin. Agreement between methods doesn't show that they're right.", "quantities": [{"quantity": "adsorption energy, in eV", "methods_and_checks": ["Plane-wave PAW DFT, with one adsorbate in a periodic slab's cell. A learned potential proposed the poses, r²SCAN+rVV10 relaxed the best, and the other functionals took its lowest structure, which they relaxed again on metals and left as it was elsewhere, so another form may be lower in them. Each value is for the lowest structure found in which the adsorbate stays whole, counted from the clean slab and the free adsorbate, and is negative for binding. A member that reacted in every start, or in effect in its lowest structure, is missing. Reactions weren't searched for and no barrier was calculated, so a member with no remark on a lower product may be only metastable too. Members can also differ in their cell, as each one's coverage shows, and unlike surfaces in their slab's thickness and in how fully they're ended."], "members": [{"member": "CH4", "note": "0.8 per nm²; no bond to the surface; counted from a metastable form of the clean slab; its class is unchecked against measurements", "r²SCAN+rVV10": -0.25, "rev-vdW-DF2": -0.17, "RPBE-D3": -0.26, "HSE06-D3": -0.27, "ωB97M-V": -0.24}, {"member": "NH3", "note": "0.8 per nm²; N bonded to the surface's Sr at 2.75 Å, hydrogen-bonded; counted from a metastable form of the clean slab; its class is unchecked against measurements", "r²SCAN+rVV10": -0.67, "rev-vdW-DF2": -0.59, "RPBE-D3": -0.63, "HSE06-D3": -0.66, "ωB97M-V": -0.67}, {"member": "H2O", "note": "0.8 per nm²; O bonded to the surface's Sr at 2.65 Å, hydrogen-bonded; counted from a metastable form of the clean slab; its class is unchecked against measurements", "r²SCAN+rVV10": -0.94, "rev-vdW-DF2": -0.83, "RPBE-D3": -0.77, "HSE06-D3": -0.86, "ωB97M-V": -0.9}], "agreement": {"margin": 0.05, "all methods": {"on_each_member's_sign": {"agree": 3, "disagree": 0}, "on_each_pair's_order": {"agree": 3, "disagree": 0}}, "rev-vdW-DF2 against r²SCAN+rVV10": {"on_each_member's_sign": {"agree": 3, "disagree": 0}, "on_each_pair's_order": {"agree": 3, "disagree": 0}, "mean_difference": 0.09, "mean_absolute_difference_as_percent_of_the_mean_size": 14.5, "mean_absolute_difference_in_changes_between_members_as_percent_of_their_mean_size": 4.3}, "RPBE-D3 against r²SCAN+rVV10": {"on_each_member's_sign": {"agree": 3, "disagree": 0}, "on_each_pair's_order": {"agree": 3, "disagree": 0}, "mean_difference": 0.0667, "mean_absolute_difference_as_percent_of_the_mean_size": 11.8, "mean_absolute_difference_in_changes_between_members_as_percent_of_their_mean_size": 26.1}, "HSE06-D3 against r²SCAN+rVV10": {"on_each_member's_sign": {"agree": 3, "disagree": 0}, "on_each_pair's_order": {"agree": 3, "disagree": 0}, "mean_difference": 0.0233, "mean_absolute_difference_as_percent_of_the_mean_size": 5.9, "mean_absolute_difference_in_changes_between_members_as_percent_of_their_mean_size": 14.5}, "ωB97M-V against r²SCAN+rVV10": {"on_each_member's_sign": {"agree": 3, "disagree": 0}, "on_each_pair's_order": {"agree": 3, "disagree": 0}, "mean_difference": 0.0167, "mean_absolute_difference_as_percent_of_the_mean_size": 2.7, "mean_absolute_difference_in_changes_between_members_as_percent_of_their_mean_size": 5.8}}}]}